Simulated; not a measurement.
{"formula": "Fr4Sb2S5", "space_group": "Cm", "property": "orbital make-up of the electronic states", "method": {"name": "r²SCAN+rVV10, with Löwdin's projections of the states", "program": "our DFT code", "known_error": "In our tests on 61 crystals, our DFT code and VASP agreed within 0.05 eV on a centre and 1 point on a share nine times in ten, but another choice of orbitals often changes a share by 10 to 60% of itself, and typically moves a centre by 0.1 eV, or by 0.3 for an early metal's d and 0.7 for a metal's p."}, "notes": ["Our DFT code projects the states on free atoms' orbitals, made orthogonal by Löwdin's method, and our own script averages over energy, so counts and shares are approximate.", "A shell's centre is the mean energy of the middle 80% of its filled states, over all its element's atoms, and its marks are the means around their 10% and 90% points. Its count includes its share of the bonds, so a formally empty shell has one too.", "Energies are from the valence-band top, and states are counted down to −17 eV. A shell may have gaps between its marks, so its centre is a mean and needn't be a level. Weight in a distant band can pull a mark far out, and the centre too.", "The shares of the highest filled and the lowest empty state are means over any states that are degenerate with them. Those within 0.3 eV can differ, since a flatter band nearby can outweigh that state.", "The rest of the states lies in shells that aren't named, such as most elements' outer s, or in no orbital, as between the atoms. Most metals' empty p shells aren't projected on, so their neighbours' counts and shares take in part of that weight.", "These states are calculated without spin–orbit coupling, which would split Sb 5p.", "The remaining notes are on the crystal's structure and ground state.", "Nearly all the compounds of Fr from which the hull is built are copies of like elements' compounds, so a missing competing phase is likelier than usual.", "The gap in r²SCAN+rVV10 is typically 20 to 30% too narrow, by our tests."], "structure": {"cell": {"a": 11.469, "b": 8.261, "c": 9.76, "beta": 105.82}, "sites": [["Fr", "2a", 0, 0, 0], ["Fr", "2a", 0.1118, 0, 0.5679], ["Fr", "2a", 0.362, 0, 0.3372], ["Fr", "2a", 0.6895, 0, 0.6269], ["Sb", "2a", 0.4472, 0, 0.8642], ["Sb", "2a", 0.7205, 0, 0.2377], ["S", "2a", 0.6738, 0, 0.9732], ["S", "4b", 0.1071, 0.2744, 0.2842], ["S", "4b", 0.4296, 0.2185, 0.6991]], "relaxed_in": "r²SCAN+rVV10", "starting_structure": "a guess, made by putting other elements into another crystal's structure, with its cell estimated from like compounds, by learned potentials and a fit to DFT's volumes"}, "values": {"filled_shells": {"Sb 5s": {"electrons_per_atom": 1.7, "centre_eV": -8.42, "lower_mark_eV": -13.1, "upper_mark_eV": -2.3}, "Sb 5p": {"electrons_per_atom": 2.7, "centre_eV": null, "lower_mark_eV": null, "upper_mark_eV": -1.1}, "S 3p": {"electrons_per_atom": 4.9, "centre_eV": -1.38, "lower_mark_eV": -4.4, "upper_mark_eV": -0.3}}, "shares_within_0.3_eV_of_the_valence_band_top_percent": {"S 3p": 81, "Sb 5p": 9, "Sb 5s": 5, "the rest": 5}, "shares_within_0.3_eV_of_the_conduction_band_bottom_percent": {"Sb 5p": 40, "S 3p": 25, "Sb 5s": 5, "the rest": 30}, "shares_of_the_highest_filled_state_percent": {"S 3p": 78, "Sb 5p": 10, "Sb 5s": 7, "the rest": 5}, "shares_of_the_lowest_empty_state_percent": {"Sb 5p": 37, "S 3p": 23, "Sb 5s": 6, "the rest": 34}}, "ground_state": {"method": "r²SCAN+rVV10", "program": "our DFT code", "energy_above_hull_meV_per_atom": 23, "magnetic_order": "none"}, "notes_on_the_results": {"notes": ["Part of Sb 5p lies far down, among the s bands, which pull its lower mark down to −11.2 eV, and can pull its centre too, which comes out at −3.54 eV, so neither is given as a value."]}, "run_times": {"this_property": ["Our DFT code, r²SCAN+rVV10 single point with density of states (11 atoms, 48 k-points, 486-point k-mesh for the density of states): 79 s on 16 vCPUs (Intel Xeon)."]}}